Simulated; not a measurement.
{"formula": "Ca2GdBiO6", "space_group": "R3", "property": "refractive index and optical absorption", "method": {"name": "r²SCAN by independent particles, moved to HSE06's gap, without excitons, local fields, phonons or spin–orbit coupling", "program": "dft", "known_error": "We have no test on magnets, and in our tests on 54 other crystals with direct gaps over 1.2 eV, it missed the refractive index measured below the gap by 3% on average."}, "notes": ["In a magnet one shift for all transitions is crude, and those within an ion's own shell, which colour many such crystals, are missing. r²SCAN misplaces the f levels of Gd, so the transitions from or to them are unreliable.", "The onsets share the error of HSE06's gap. In our tests on 150 semiconductors to which it gave 1 to 4 eV, HSE06 missed the measured gap by 0.3 eV on average, and was up to about 1 eV too narrow in ionic ones.", "The remaining notes are on the crystal's structure and ground state.", "The gap in r²SCAN is typically 20 to 30% too narrow, by our tests.", "r²SCAN can choose the wrong magnetic order, or give one to a crystal that really has none."], "caution": "The crystal's structure or ground state is in some doubt; see the notes after the results.", "structure": {"cell": {"a": 5.796, "c": 14.974}, "sites": [["Ca", "3a", 0, 0, 0], ["Ca", "3a", 0, 0, 0.4971], ["Gd", "3a", 0, 0, 0.2203], ["Bi", "3a", 0, 0, 0.713], ["O", "9b", 0.0554, 0.3399, 0.7817], ["O", "9b", 0.0657, 0.6933, 0.2872]], "relaxed_in": "r²SCAN", "starting_structure": "a guess, made by putting other elements into another crystal's structure, and relaxing or resizing it with learned potentials"}, "values": {"refractive_index_at_long_wavelengths": 2.0, "electronic_permittivity": 4.0, "refractive_index_at_589_nm": 2.06, "refractive_index_at_589_nm_by_polarisation": {"across c": 2.08, "along c": 2.04}, "birefringence_at_long_wavelengths": 0.035, "birefringence_at_589_nm": 0.037, "abbe_number": 20, "onset_of_direct_absorption_at_1_per_μm_eV": 3.8, "onset_above_band_gap_eV": 0.21, "onset_of_direct_absorption_at_10_per_μm_eV": 4.04, "direct_absorption_at_589_nm_per_μm": 0, "efficiency_of_an_ideal_solar_cell_0.5_μm_thick_by_direct_absorption_percent": 0.2}, "ground_state": {"method": "r²SCAN", "program": "dft", "energy_above_hull_meV_per_atom": 6, "magnetic_order": "ferromagnetic", "kind_of_order_is_decided_in_this_method": false}, "notes_on_the_results": {"notes": ["Every transition is moved up by 1.13 eV, which makes the least direct gap 3.77 eV, as in HSE06. The band gap in HSE06 is 3.59 eV, and without phonons nothing is absorbed between the two.", "The transition across r²SCAN's least direct gap, at Γ, is allowed: its Kane energy 2|p|²/m is 2.83 eV, as a mean over polarisations (2.5 across c and 3.5 along c). That is summed over the 3 transitions within about 0.03 eV of the lowest.", "The polarisations' onsets lie close together: their spread, from where one reaches 1 per μm to where all do, is 0.04 eV.", "Up to 11 eV, the mean ε₂, smoothed by 0.1 eV, has peaks of 4.1 at 4.6 eV, 5.8 at 7.7 eV and 4.5 at 8.9 eV.", "The remaining notes are on the crystal's structure and ground state.", "The magnetic order is undecided, since the lowest states are too close to rank with confidence.", "The gap depends on the order: in r²SCAN and on the same k-points, another state, with opposed spins and no net moment, has a gap that is 0.10 eV wider."]}, "run_times": {"this_property": ["HSE06 single point with band energies (10 atoms, 4×4×4 k-mesh, bands at 1 k-point, spin-polarised): 19 s on 16 vCPUs (AMD EPYC).", "r²SCAN single point with independent-particle optics (10 atoms, 400 k-points, 102 bands, k·p interpolation between the k-points, spin-polarised): 63 s on 16 vCPUs (AMD EPYC).", "r²SCAN single point with independent-particle optics (10 atoms, 400 k-points, 1 k-point for the optics, 39 empty bands, spin-polarised): 40 s on 16 vCPUs (AMD EPYC).", "Together these used 33 vCPU-minutes."]}}